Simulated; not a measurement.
{"reaction": "Co(tmeda)Cl2 + H2O2 → Co(tmeda)(OOH)Cl + HCl", "what": "Protolysis in the gas: the OOH of H2O2 takes the place of Cl on Co, and that leaves with its H.", "abbreviations": {"tmeda": "tetramethylethylenediamine, C6H16N2"}, "about": "One reaction of two uncharged molecules in the gas. The first is a precursor for atomic layer or chemical vapour deposition, a fragment of one or the product of its earlier exchanges, and the other a co-reactant, etchant, by-product or radical that it may meet. Such reactions run where doses overlap, and are only analogues of those on a surface. The reaction was listed by rule, so the same pair may react faster in another way, and its molecules may never have been made. Each is taken as a monomer, though some, such as BH3 and many of Al's, dimerise. Formulas show which atoms are joined, and no multiple bonds.", "method": {"program": "PySCF 2.15.1, in Gaussian basis sets with density fitting. Elements beyond Kr have scalar-relativistic core potentials, and lighter ones no relativity.", "search": "The learned potential OrbMol-v2 searched each molecule's shapes, conformers and spins. It sought the path from random guesses with the bonds half made, and by drawing the free molecules together, and followed each saddle down on both sides. Isomers of one complex are taken to interconvert freely.", "structures": "The lowest few forms of each molecule and the lowest path's saddles were relaxed in ωB97X-D3(BJ), in def2-TZVP with def2-SVP on C and H. So were that path's intermediates, and the reactants' complex and the deepest one where the potential binds them by over 34 kJ/mol, in one whole spin. That functional also gave the harmonic vibrations (by finite differences), the dipoles, the Mayer bond orders and the Hirshfeld charges, whose free atoms are spherical, spin-restricted Hartree–Fock ones.", "energies": "Single points on those structures in def2-TZVPD, with no counterpoise correction. ωB97M-V is the main method, and each molecule has the spin that is lowest in it. Open shells are unrestricted, and so is a singlet saddle, pair's complex or molecule with a partly filled d shell, where ωB97X-D3(BJ) finds that lower. Those states were tested for stability only in that functional, from which the others start. The d⁰ molecules of Cr, Ru and Os were tested too, unless a doubt says otherwise, but are taken as open shells only where all four functionals prefer that by 8 kJ/mol or more, since exact exchange favours it. Other singlet molecules are restricted and untested. r²SCAN has no exact exchange, and usually puts barriers too low. Spin–orbit coupling is left out, but for the levels of free O, OH and halogen atoms, which are from separate first-order PBE0 runs in our DFT code.", "thermal_terms": "Ideal gases at 1 bar, of rigid rotors with unscaled harmonic vibrations, each in one conformer. The entropy of modes under about 100 cm⁻¹ is damped by Grimme's formula. All the methods share these terms.", "rates": "Transition-state theory from the free reactants over each saddle, with Eckart's tunnelling. That is in series with their meeting, as hard spheres 5 Å across, and with the products' parting, by detailed balance with such a meeting (or for a single product, with its falling apart at kT/h). They're forward rates, in the limit of high pressure, with any complex in a steady state. An error of 10 kJ/mol changes one eightfold at 300 °C. The shared entropies' error can be tenfold too, and isn't in the spread."}, "known_errors": ["Against measurements on small molecules, ωB97M-V missed three of our five marks. Its reaction enthalpies are off by 7 kJ/mol on average (8%) in 27 cases with no transition metal, which passed, and by 20 (24%) in 14 with one, which missed. Its 16 rates of abstraction are off threefold on average, which passed. Its 12 other rates are off twentyfold, and their changes between like cases by 106%, which missed. The worst are its only two of transition metals: Ti(NMe2)4 with NH3 is ten million times too slow, for no known reason, and Fe(CO)4 with H2, which changes spin, 20,000 times too fast. Its 20 activation energies are off by 7 kJ/mol (42%), which missed. In that order CCSD(T), which lacks that Ti case, is off by 6%, 16%, elevenfold, eightfold and 21%. Four more cases have no calculated rate. Nearly all the rates are of silanes and germanes, and none is of Mo, W, Ru, Rh or Ir, nor of an exchange between centres, a silylation, an addition to an oxo or a transfer of O.", "In 47 random cases with a rate, most of them small, a separate search from other random starts gave one over ten times higher in 1 (2%), by 300,000 times, and over ten times lower in 2.", "DFT refines only the potential's lowest saddle for a stage, unless that fails. "], "molecules": {"Co(tmeda)Cl2": {"spin": "quartet", "reacting_bonds": ["Co–Cl 2.21 Å, order 0.85"], "charges_e": ["Co +0.26"], "dipole_D": 8.75, "symmetry_number": 2}, "H2O2": {"spin": "singlet", "reacting_bonds": ["H–O 0.97 Å, order 0.98"], "dipole_D": 1.85, "symmetry_number": 2}, "Co(tmeda)(OOH)Cl": {"spin": "quartet", "reacting_bonds": ["Co–O 1.86 Å, order 0.76; summed over that group's 2 donor atoms, 0.85"], "charges_e": ["Co +0.26"], "dipole_D": 6.67, "symmetry_number": 1}, "HCl": {"spin": "singlet", "reacting_bonds": ["H–Cl 1.28 Å, order 0.99"], "dipole_D": 1.26, "symmetry_number": 1}}, "reaction_enthalpy_at_298_K_kJ_mol": {"ωB97M-V": 69.3, "PW6B95-D3(BJ)": 69.9, "PBE0-D3(BJ)": 73.2, "r²SCAN-D4": 53.6, "range": "19.6 kJ/mol, 29% of their mean size", "signs": "agree"}, "of_which_zero_point_kJ_mol": -11.8, "reaction_entropy_at_298_K_J_mol_K": -12.2, "ωB97M-V_reaction_free_energy_at_1_bar_kJ_mol": {"100 °C": 74.1, "200 °C": 75.4, "300 °C": 76.5, "400 °C": 77.5}, "paths": [{"whole_spin": "quartet", "tries": 72, "path": "The lowest found. A lower one may exist.", "stages": [{"no_barrier": "On the potential the free products can fall together into the reactants' complex with no barrier. ωB97X-D3(BJ) single points at 20 places on that approach, from +5 to -151 kJ/mol over those molecules in their lowest spins, show none over 4 kJ/mol, though one between two of them wouldn't show, and that functional and basis tend to bind more than ωB97M-V does."}], "lowest_complexes_found": [{"what": "the reactants' complex", "enthalpy_over_the_free_reactants_at_298_K_kJ_mol": {"ωB97M-V": -66.3, "PW6B95-D3(BJ)": -63.0, "PBE0-D3(BJ)": -60.7, "r²SCAN-D4": -64.9, "range": "5.6 kJ/mol, 9% of their mean size", "signs": "agree"}, "entropy_at_298_K_J_mol_K": -168.1, "parting": ["Co–Cl 2.27 Å, order 0.74", "H–O 0.99 Å, order 0.92"], "forming": ["Co–O 2.37 Å, order 0.21", "H–Cl 2.15 Å, order 0.12"], "charge_on_the_first_reactants_atoms_e": 0.0, "spin_on_them": 2.97}]}], "rates": {"no_saddle": "The methods enter only by the reaction's free energy, so their agreement says nothing of the rate's error.", "°C": [100, 200, 300, 400], "log10_rate_constant_cm3_per_molecule_and_s": {"ωB97M-V": [-19.8, -17.7, -16.3, -15.3], "PW6B95-D3(BJ)": [-19.9, -17.7, -16.3, -15.3], "PBE0-D3(BJ)": [-20.3, -18.1, -16.6, -15.6], "r²SCAN-D4": [-17.6, -15.9, -14.9, -14.1], "range": [2.7, 2.2, 1.7, 1.5]}, "ωB97M-V_log10_chance_per_collision": [-10.4, -8.3, -7.0, -6.0], "ωB97M-V_limited_at_300_°C_by": "the products' parting, so this is only a ceiling, and the need to line up can make the real rate far lower"}, "run_times": ["search over shapes, conformers and spins, with the learned potential OrbMol-v2, 2 runs (27 to 29 atoms): 89 to 241 s each on 16 vCPUs (AMD EPYC).", "ωB97X-D3(BJ) relaxations and vibrations, and single points in four functionals, in PySCF, 2 runs (27 to 29 atoms): 9,839 to 18,632 s each on 16 vCPUs (AMD EPYC).", "search over shapes, conformers and spins, with the learned potential OrbMol-v2, 2 runs (2 to 4 atoms): 10 to 14 s each on 4 vCPUs (AMD EPYC).", "ωB97X-D3(BJ) relaxations and vibrations, and single points in four functionals, in PySCF, 2 runs (2 to 4 atoms): 8 to 23 s each on 4 vCPUs (AMD EPYC).", "search for a reaction's path, with the learned potential OrbMol-v2 (31 atoms): 1,981 s on 16 vCPUs (AMD EPYC).", "ωB97X-D3(BJ) single points along a path, in PySCF (31 atoms): 10,143 s on 16 vCPUs (Intel Xeon).", "ωB97X-D3(BJ) relaxation of a complex, its vibrations, and single points in four functionals, in PySCF (31 atoms): 19,769 s on 16 vCPUs (AMD EPYC)."]}